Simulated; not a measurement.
{"material": "P2₁/c Ba₃P₁₄(011) on Pmc2₁ AlInN₂(110) [wurtzite (10-10)]", "family": "junctions of semiconductors and insulators", "design": {"substrate": "AlInN2", "film": "Ba3P14", "fit": 1}, "method": "One abrupt interface between two stoichiometric slabs in vacuum, at 0 K, with the film strained to the substrate. Indices are on the axes of each space group's standard setting. Each crystal was relaxed beforehand in r²SCAN+rVV10 in VASP. The learned potential PET-MAD ranked its faces and endings, and with D3 chose the arrangement, and but for magnetic metals and some other magnets set the film's thinning and inner displacements and each slab's far face, which DFT holds as they are. r²SCAN+rVV10 in our DFT code (PAW, 480 eV, dipole correction) relaxed up to 6 Å on each side of the interface, and the same atoms of each slab alone, for up to three pairs of endings. The values are those of the pair with the highest work of separation less the cost of its two cuts, which is the potential's less what the bare slabs gain in DFT. Band edges are those of the unstrained bulk crystals in HSE06, plus any spin–orbit shift from r²SCAN in VASP, lined up by the atoms' potentials in each slab's middle, and followed to the interface along any field there.", "check_against_measurements": {"summary": "The valence offsets were compared with published measurements on 103 pairs, whatever face was measured, and the conduction offsets on 40, many of them derived from measured gaps. They were 0.91 and 0.93 eV off (root mean square). Half of the valence offsets were within 0.38 eV, but 19 missed by over 1 eV, and the worst by 3.9 eV. Sorted afterwards, those with a face that is said to be made neutral by a partly filled plane, or with a warning of a field, did no better than predicting no change, and those with a gap of over 6 eV were about 1.2 eV off. The work and the dipole are unchecked. About a fifth of the library was added after this comparison: most of its magnets, ordered alloys and semimetals, every crystal of over 24 atoms, and those with Pr, Nd or a noble gas.", "properties": {"valence offset": {"bar": "missed, with a mean error in a change of 0.92 eV, against a bar of 0.35 and 1.76 for predicting no change", "least_change_taken_as_resolved": "0.95 eV"}, "conduction offset": {"bar": "missed, with a mean error in a change of 0.70 eV, against a bar of 0.35 and 1.42 for predicting no change", "least_change_taken_as_resolved": "0.95 eV"}}}, "warnings": ["AlInN₂ is a small ordered cell, which stands for a crystal whose mixed atoms are usually disordered. Its gap and band edges may differ from a random one's by a few tenths of an eV.", "Only those faces of Ba₃P₁₄ that have small cells were tried, so it may have one of lower energy.", "Nothing tests how far the two crystals would react in time, or whether this interface could be grown. Other faces, endings or oxygen contents can give very different values."], "caution": "Some of these results are doubtful; see the notes after them.", "substrate": {"formula": "AlInN2", "space_group": "Pmc2_1", "lattice_lengths_A": [3.288, 5.762, 5.368], "face": "(110)", "cells_in_the_ending": 1, "outer_planes_before_relaxing": "AlInN₂, AlInN₂ at 1.0 Å, AlInN₂ at 2.9 Å", "on_the_relaxed_bare_face": "each element's outermost atom lies at a depth of 0.0 Å for N, 0.0 Å for In and 0.3 Å for Al", "hse06_gap_eV": 2.51, "r2scan_rvv10_gap_without_spin_orbit_coupling_eV": 1.75, "spin_orbit_coupling_included": true, "bare_ionisation_energy_eV": 6.1, "bare_electron_affinity_eV": 3.59}, "film": {"formula": "Ba3P14", "space_group": "P2_1/c", "lattice_lengths_A": [6.536, 12.994, 11.892], "face": "(011)", "cells_in_the_ending": 1, "outer_planes_before_relaxing": "P, BaP at 1.2 Å, P at 1.5 Å, P at 2.0 Å (the cut goes through a plane of P₂, and leaves it partly filled, with P)", "on_the_relaxed_bare_face": "each element's outermost atom lies at a depth of 0.0 Å for P and 1.5 Å for Ba", "note": "The lattice lengths are the unstrained crystal's, and the bare levels the strained film's.", "hse06_gap_eV": 2.43, "r2scan_rvv10_gap_without_spin_orbit_coupling_eV": 1.98, "spin_orbit_coupling_included": true, "bare_ionisation_energy_eV": 5.41, "bare_electron_affinity_eV": 2.98}, "fit": "1 cell of Ba₃P₁₄(011) on 3 of AlInN₂(110), with [100] along [1-10], in 106.8 Å² and 270 atoms; the film is strained by +1.5% and −1.7% in the plane and +0.1% along its normal", "values": {"valence_offset_eV": 1.51, "conduction_offset_eV": 1.43, "work_of_separation_J_per_m2": 0.75, "shortest_distance_across_A": 1.76, "interface_dipole_eV": 0.82, "alignment": "staggered (type II), with the lower conduction edge in AlInN₂ and the higher valence edge in Ba₃P₁₄"}, "standard_errors": {}, "definitions": {"valence_offset_eV": "The film's valence edge less the substrate's.", "conduction_offset_eV": "The film's conduction edge less the substrate's.", "work_of_separation_J_per_m2": "The energy to part the interface into two relaxed slabs, with the film still strained.", "shortest_distance_across_A": "The shortest distance between an atom of the substrate and one of the film.", "interface_dipole_eV": "How far joining raises the film's levels against the substrate's, from where a common vacuum level puts them."}, "search": ["the learned potential PET-MAD, with D3's dispersion, relaxed 32 placings, and has a work of separation of 0.79 J/m² for this one", "AlInN₂ ends, before relaxing and in one cell of its face, in AlInN₂, AlInN₂ at 1.0 Å, AlInN₂ at 2.9 Å", "Ba₃P₁₄ ends, before relaxing and in one cell of its face, in P, BaP at 1.2 Å, P at 1.5 Å, P at 2.0 Å (the cut goes through a plane of P₂, and leaves it partly filled, with P)", "AlInN₂'s indices are on its ordered cell's axes, and its (110) is the (10-10) face of its parent wurtzite"], "other_endings": [], "bonding": "shortest distance across 1.76 Å (P–N, the film's atom first); contacts within 1.17 times their covalent radii and 0.7 Å of both atoms' shortest: P–N 0.9 per nm² at 1.76 Å, P–Al 0.9 per nm² at 2.44 Å, P–In 0.9 per nm² at 2.53 Å, Ba–N 2.8 per nm² at 2.72–2.95 Å, Ba–Al 0.9 per nm² at 3.53 Å", "structure": {"cell_A": [[0.0, 6.634, 0.0], [-16.105, 0.0, 0.0], [0.0, 0.0, 57.6]], "symbols": "N In Al N N Al In N N In Al N N Al In N N In Al N N Al In N N In Al N N Al In N N In Al N N Al In N N In Al N N Al In N N In Al N N Al In N N In Al N N Al In N N In Al N N Al In N N In Al N N Al In N N In Al N N Al In N N In Al N N Al In N N In Al N N Al In N N In Al N N Al In N N In Al N N Al In N N In Al N N Al In N N In Al N N Al In N N In Al N N Al In N N In Al N N Al In N N In Al N N Al In N N In Al N N Al In N P P Ba P P P P P P P Ba P P P P P Ba Ba P P P P P Ba P P P P P P P P Ba P P Ba P P P P P P P Ba P P P P P P Ba Ba P P P P P Ba P P P P P P P P Ba P P Ba P P P P P P P P Ba P P P P P Ba Ba P P P P P Ba P P P P P P P Ba P P", "substrate_atoms": 168, "positions_from_the_learned_potential_A": [[-5.91, 4.43, 6.55], [-7.95, 4.37, 6.57], [-7.94, 0.99, 6.84], [-6.21, 0.83, 6.53], [-8.89, 6.12, 7.27], [-10.78, 6.02, 7.34], [-10.78, 2.57, 7.33], [-8.62, 2.56, 7.51], [-5.87, 6.08, 9.27], [-8.05, 5.98, 9.33], [-8.04, 2.61, 9.38], [-6.17, 2.47, 9.39], [-8.85, 1.12, 10.17], [-10.74, 1.01, 10.25], [-10.76, 4.24, 10.27], [-8.57, 4.17, 10.34], [-5.87, 1.07, 12.1], [-8.05, 1.0, 12.14], [-8.04, 4.24, 12.19], [-6.16, 4.1, 12.26], [-8.85, 2.76, 13.03], [-10.73, 2.63, 13.1], [-10.73, 5.87, 13.15], [-8.55, 5.8, 13.19], [-5.87, 2.69, 14.96], [-8.05, 2.63, 15.0], [-8.04, 5.87, 15.04], [-6.16, 5.73, 15.12], [-8.85, 4.39, 15.88], [-10.73, 4.26, 15.96], [-10.73, 0.86, 16.0], [-8.55, 0.8, 16.04], [-5.87, 4.32, 17.81], [-8.05, 4.26, 17.85], [-8.04, 0.86, 17.9], [-6.16, 0.73, 17.97], [-8.85, 6.02, 18.74], [-10.73, 5.89, 18.81], [-10.73, 2.49, 18.86], [-8.55, 2.43, 18.9], [-5.89, 5.95, 20.67], [-8.07, 5.89, 20.73], [-8.05, 2.48, 20.77], [-6.17, 2.37, 20.84], [-8.83, 1.02, 21.68], [-10.71, 0.87, 21.62], [-10.75, 4.15, 21.64], [-8.57, 4.04, 21.77], [-5.91, 0.92, 23.51], [-8.07, 0.89, 23.75], [-8.08, 4.09, 23.64], [-6.19, 3.99, 23.73], [-8.9, 2.69, 24.62], [-10.62, 2.5, 24.13], [-10.73, 5.78, 24.43], [-8.64, 5.63, 24.63], [-0.54, 4.43, 6.55], [-2.58, 4.37, 6.57], [-2.57, 0.99, 6.84], [-0.84, 0.83, 6.53], [-3.52, 6.12, 7.27], [-5.41, 6.02, 7.34], [-5.41, 2.57, 7.33], [-3.25, 2.56, 7.51], [-0.5, 6.08, 9.27], [-2.68, 5.98, 9.33], [-2.67, 2.61, 9.38], [-0.8, 2.47, 9.39], [-3.48, 1.12, 10.17], [-5.37, 1.01, 10.25], [-5.39, 4.24, 10.27], [-3.21, 4.17, 10.34], [-0.5, 1.07, 12.1], [-2.68, 1.0, 12.14], [-2.67, 4.24, 12.19], [-0.8, 4.1, 12.26], [-3.48, 2.76, 13.03], [-5.36, 2.63, 13.1], [-5.36, 5.87, 13.15], [-3.18, 5.8, 13.19], [-0.5, 2.69, 14.96], [-2.68, 2.63, 15.0], [-2.67, 5.87, 15.04], [-0.8, 5.73, 15.12], [-3.48, 4.39, 15.88], [-5.36, 4.26, 15.96], [-5.36, 0.86, 16.0], [-3.18, 0.8, 16.04], [-0.5, 4.32, 17.81], [-2.68, 4.26, 17.85], [-2.67, 0.86, 17.9], [-0.8, 0.73, 17.97], [-3.48, 6.02, 18.74], [-5.36, 5.89, 18.81], [-5.36, 2.49, 18.86], [-3.18, 2.43, 18.9], [-0.52, 5.95, 20.65], [-2.69, 5.9, 20.69], [-2.67, 2.5, 20.72], [-0.79, 2.37, 20.85], [-3.5, 1.03, 21.55], [-5.38, 0.88, 21.64], [-5.38, 4.14, 21.7], [-3.19, 4.07, 21.69], [-0.51, 0.85, 23.48], [-2.65, 1.02, 23.48], [-2.67, 4.1, 23.52], [-0.8, 3.98, 23.73], [-3.48, 2.72, 24.41], [-5.27, 2.48, 24.36], [-5.4, 5.78, 24.59], [-3.2, 5.71, 24.38], [-11.28, 4.43, 6.55], [-13.32, 4.37, 6.57], [-13.31, 0.99, 6.84], [-11.58, 0.83, 6.53], [-14.25, 6.12, 7.27], [-0.04, 6.02, 7.34], [-0.04, 2.57, 7.33], [-13.98, 2.56, 7.51], [-11.24, 6.08, 9.27], [-13.41, 5.98, 9.33], [-13.4, 2.61, 9.38], [-11.54, 2.47, 9.39], [-14.22, 1.12, 10.17], [-0.0, 1.01, 10.25], [-0.02, 4.24, 10.27], [-13.94, 4.17, 10.34], [-11.24, 1.07, 12.1], [-13.42, 1.0, 12.14], [-13.41, 4.24, 12.19], [-11.53, 4.1, 12.26], [-14.22, 2.76, 13.03], [-16.09, 2.63, 13.1], [-16.1, 5.87, 13.15], [-13.92, 5.8, 13.19], [-11.24, 2.69, 14.96], [-13.42, 2.63, 15.0], [-13.41, 5.87, 15.04], [-11.53, 5.73, 15.12], [-14.22, 4.39, 15.88], [-16.09, 4.26, 15.96], [-16.1, 0.86, 16.0], [-13.92, 0.8, 16.04], [-11.24, 4.32, 17.81], [-13.42, 4.26, 17.85], [-13.41, 0.86, 17.9], [-11.53, 0.73, 17.97], [-14.22, 6.02, 18.74], [-16.09, 5.89, 18.81], [-16.1, 2.49, 18.86], [-13.92, 2.43, 18.9], [-11.25, 5.96, 20.66], [-13.44, 5.89, 20.72], [-13.42, 2.48, 20.75], [-11.52, 2.36, 20.84], [-14.2, 1.02, 21.6], [-16.07, 0.85, 21.62], [-16.07, 4.17, 21.69], [-13.9, 4.04, 21.73], [-11.29, 0.93, 23.48], [-13.5, 0.88, 23.66], [-13.47, 4.1, 23.65], [-11.56, 4.0, 23.71], [-14.23, 2.65, 24.46], [-15.94, 2.46, 24.08], [-16.01, 5.71, 24.75], [-13.95, 5.67, 24.47], [-9.88, 2.22, 51.07], [-8.53, 0.79, 50.25], [-11.76, 6.54, 49.61], [-9.95, 3.58, 49.36], [-7.83, 3.95, 48.98], [-7.19, 1.93, 48.86], [-15.12, 5.25, 48.52], [-14.61, 0.65, 48.04], [-10.53, 2.22, 47.72], [-8.94, 0.78, 47.98], [-5.61, 5.99, 47.55], [-13.44, 4.01, 47.63], [-3.31, 3.46, 47.16], [-12.19, 5.44, 46.61], [-15.43, 4.23, 46.54], [-13.67, 0.31, 46.07], [-0.97, 1.39, 46.05], [-9.16, 4.59, 46.02], [-4.65, 2.24, 45.92], [-2.82, 4.94, 45.67], [-6.09, 3.75, 45.29], [-15.09, 5.67, 44.98], [-4.72, 5.19, 44.43], [-12.9, 3.22, 44.27], [-9.14, 1.63, 44.26], [-7.53, 0.19, 44.23], [-3.57, 1.9, 44.04], [-3.02, 3.94, 43.64], [-10.96, 0.58, 43.49], [-15.74, 2.09, 43.14], [-10.36, 5.19, 43.04], [-8.25, 5.58, 42.57], [-6.34, 2.68, 42.3], [-14.45, 0.7, 42.09], [-9.77, 1.88, 42.08], [-1.77, 6.53, 41.87], [-15.97, 3.63, 41.6], [-13.85, 4.01, 41.14], [-8.48, 0.48, 41.03], [-13.27, 1.99, 40.68], [-5.1, 5.27, 40.53], [-4.54, 0.68, 40.14], [-0.59, 2.39, 39.94], [-11.32, 5.98, 39.9], [-15.08, 0.95, 39.91], [-3.4, 4.02, 39.74], [-9.17, 3.53, 39.19], [-2.08, 5.45, 38.8], [-5.32, 4.25, 38.55], [-3.53, 0.34, 38.21], [-7.04, 1.32, 38.12], [-15.1, 4.63, 38.13], [-10.56, 2.28, 38.03], [-8.77, 5.01, 37.69], [-12.02, 3.82, 37.44], [-4.92, 5.74, 37.05], [-10.7, 5.25, 36.5], [-2.77, 3.27, 36.34], [-15.12, 1.68, 36.34], [-13.51, 0.24, 36.3], [-9.55, 1.95, 36.11], [-9.0, 3.99, 35.71], [-0.83, 0.63, 35.57], [-5.61, 2.14, 35.21], [-0.23, 5.24, 35.11], [-14.23, 5.63, 34.65], [-12.32, 2.73, 34.38], [-4.33, 0.75, 34.17], [-15.75, 1.93, 34.15], [-7.75, 6.58, 33.94], [-5.84, 3.68, 33.67], [-3.73, 4.06, 33.22], [-14.46, 0.54, 33.11], [-3.14, 2.04, 32.75], [-11.08, 5.32, 32.61], [-10.52, 0.73, 32.21], [-6.57, 2.44, 32.02], [-4.96, 1.0, 31.98], [-1.19, 6.03, 31.98], [-9.41, 4.08, 31.71], [-15.0, 3.64, 31.29], [-8.06, 5.51, 30.84], [-11.3, 4.35, 30.54], [-9.46, 0.45, 30.29], [-13.05, 1.29, 30.18], [-5.04, 4.67, 30.31], [-0.32, 2.33, 30.25], [-14.77, 5.08, 29.7], [-1.89, 3.76, 29.8], [-10.84, 5.87, 29.07], [-0.71, 5.23, 28.73], [-8.61, 4.1, 27.07], [-5.13, 1.83, 28.72], [-3.39, 0.56, 28.97], [-15.54, 2.0, 28.24], [-15.16, 4.06, 27.73], [-6.79, 0.78, 27.71], [-5.77, 5.59, 27.08], [-3.63, 5.58, 27.55], [-2.31, 2.71, 26.8], [-5.88, 2.5, 26.74], [-2.38, 6.16, 25.82]], "relaxed_positions_A": [[-5.91, 4.43, 6.55], [-7.95, 4.37, 6.57], [-7.94, 0.99, 6.84], [-6.21, 0.83, 6.53], [-8.89, 6.12, 7.27], [-10.78, 6.02, 7.34], [-10.78, 2.57, 7.33], [-8.62, 2.56, 7.51], [-5.87, 6.08, 9.27], [-8.05, 5.98, 9.33], [-8.04, 2.61, 9.38], [-6.17, 2.47, 9.39], [-8.85, 1.12, 10.17], [-10.74, 1.01, 10.25], [-10.76, 4.24, 10.27], [-8.57, 4.17, 10.34], [-5.87, 1.07, 12.1], [-8.05, 1.0, 12.14], [-8.04, 4.24, 12.19], [-6.16, 4.1, 12.26], [-8.85, 2.76, 13.03], [-10.73, 2.63, 13.1], [-10.73, 5.87, 13.15], [-8.55, 5.8, 13.19], [-5.87, 2.69, 14.96], [-8.05, 2.63, 15.0], [-8.04, 5.87, 15.04], [-6.16, 5.73, 15.12], [-8.85, 4.39, 15.88], [-10.73, 4.26, 15.96], [-10.73, 0.86, 16.0], [-8.55, 0.8, 16.04], [-5.87, 4.32, 17.81], [-8.05, 4.26, 17.85], [-8.04, 0.86, 17.9], [-6.16, 0.73, 17.97], [-8.85, 6.02, 18.74], [-10.73, 5.89, 18.81], [-10.73, 2.49, 18.86], [-8.55, 2.43, 18.9], [-5.89, 5.94, 20.66], [-8.07, 5.9, 20.74], [-8.05, 2.48, 20.78], [-6.17, 2.37, 20.83], [-8.84, 1.02, 21.69], [-10.72, 0.87, 21.63], [-10.75, 4.15, 21.66], [-8.58, 4.04, 21.77], [-5.91, 0.91, 23.5], [-8.08, 0.9, 23.77], [-8.1, 4.1, 23.66], [-6.2, 3.99, 23.72], [-8.91, 2.68, 24.62], [-10.63, 2.5, 24.15], [-10.73, 5.77, 24.46], [-8.65, 5.63, 24.63], [-0.54, 4.43, 6.55], [-2.58, 4.37, 6.57], [-2.57, 0.99, 6.84], [-0.84, 0.83, 6.53], [-3.52, 6.12, 7.27], [-5.41, 6.02, 7.34], [-5.41, 2.57, 7.33], [-3.25, 2.56, 7.51], [-0.5, 6.08, 9.27], [-2.68, 5.98, 9.33], [-2.67, 2.61, 9.38], [-0.8, 2.47, 9.39], [-3.48, 1.12, 10.17], [-5.37, 1.01, 10.25], [-5.39, 4.24, 10.27], [-3.21, 4.17, 10.34], [-0.5, 1.07, 12.1], [-2.68, 1.0, 12.14], [-2.67, 4.24, 12.19], [-0.8, 4.1, 12.26], [-3.48, 2.76, 13.03], [-5.36, 2.63, 13.1], [-5.36, 5.87, 13.15], [-3.18, 5.8, 13.19], [-0.5, 2.69, 14.96], [-2.68, 2.63, 15.0], [-2.67, 5.87, 15.04], [-0.8, 5.73, 15.12], [-3.48, 4.39, 15.88], [-5.36, 4.26, 15.96], [-5.36, 0.86, 16.0], [-3.18, 0.8, 16.04], [-0.5, 4.32, 17.81], [-2.68, 4.26, 17.85], [-2.67, 0.86, 17.9], [-0.8, 0.73, 17.97], [-3.48, 6.02, 18.74], [-5.36, 5.89, 18.81], [-5.36, 2.49, 18.86], [-3.18, 2.43, 18.9], [-0.51, 5.95, 20.65], [-2.69, 5.91, 20.7], [-2.67, 2.51, 20.73], [-0.79, 2.37, 20.85], [-3.51, 1.04, 21.55], [-5.38, 0.87, 21.64], [-5.38, 4.14, 21.72], [-3.19, 4.07, 21.69], [-0.5, 0.85, 23.48], [-2.65, 1.03, 23.5], [-2.68, 4.1, 23.53], [-0.81, 3.97, 23.74], [-3.5, 2.72, 24.41], [-5.29, 2.48, 24.37], [-5.4, 5.77, 24.61], [-3.22, 5.72, 24.37], [-11.28, 4.43, 6.55], [-13.32, 4.37, 6.57], [-13.31, 0.99, 6.84], [-11.58, 0.83, 6.53], [-14.25, 6.12, 7.27], [-0.04, 6.02, 7.34], [-0.04, 2.57, 7.33], [-13.98, 2.56, 7.51], [-11.24, 6.08, 9.27], [-13.41, 5.98, 9.33], [-13.4, 2.61, 9.38], [-11.54, 2.47, 9.39], [-14.22, 1.12, 10.17], [-0.0, 1.01, 10.25], [-0.02, 4.24, 10.27], [-13.94, 4.17, 10.34], [-11.24, 1.07, 12.1], [-13.42, 1.0, 12.14], [-13.41, 4.24, 12.19], [-11.53, 4.1, 12.26], [-14.22, 2.76, 13.03], [-16.09, 2.63, 13.1], [-16.1, 5.87, 13.15], [-13.92, 5.8, 13.19], [-11.24, 2.69, 14.96], [-13.42, 2.63, 15.0], [-13.41, 5.87, 15.04], [-11.53, 5.73, 15.12], [-14.22, 4.39, 15.88], [-16.09, 4.26, 15.96], [-16.1, 0.86, 16.0], [-13.92, 0.8, 16.04], [-11.24, 4.32, 17.81], [-13.42, 4.26, 17.85], [-13.41, 0.86, 17.9], [-11.53, 0.73, 17.97], [-14.22, 6.02, 18.74], [-16.09, 5.89, 18.81], [-16.1, 2.49, 18.86], [-13.92, 2.43, 18.9], [-11.25, 5.96, 20.66], [-13.44, 5.89, 20.73], [-13.42, 2.48, 20.75], [-11.52, 2.36, 20.84], [-14.21, 1.02, 21.59], [-16.07, 0.86, 21.63], [-16.08, 4.17, 21.72], [-13.9, 4.04, 21.72], [-11.3, 0.92, 23.49], [-13.5, 0.88, 23.67], [-13.48, 4.1, 23.66], [-11.57, 4.0, 23.72], [-14.24, 2.65, 24.46], [-15.95, 2.46, 24.11], [-16.04, 5.69, 24.82], [-13.98, 5.67, 24.45], [-9.86, 2.21, 51.09], [-8.51, 0.78, 50.28], [-11.75, 6.54, 49.63], [-9.94, 3.57, 49.39], [-7.82, 3.94, 49.0], [-7.18, 1.92, 48.89], [-15.11, 5.24, 48.54], [-14.6, 0.64, 48.06], [-10.51, 2.21, 47.74], [-8.93, 0.77, 48.0], [-5.6, 5.98, 47.58], [-13.43, 4.0, 47.65], [-3.3, 3.45, 47.18], [-12.18, 5.43, 46.64], [-15.41, 4.22, 46.57], [-13.66, 0.3, 46.09], [-0.96, 1.38, 46.08], [-9.14, 4.58, 46.04], [-4.64, 2.23, 45.95], [-2.8, 4.93, 45.7], [-6.08, 3.74, 45.31], [-15.08, 5.66, 45.0], [-4.71, 5.19, 44.45], [-12.89, 3.21, 44.29], [-9.13, 1.62, 44.28], [-7.52, 0.18, 44.25], [-3.56, 1.89, 44.06], [-3.01, 3.93, 43.66], [-10.94, 0.57, 43.51], [-15.73, 2.08, 43.16], [-10.35, 5.18, 43.06], [-8.24, 5.58, 42.59], [-6.33, 2.67, 42.33], [-14.44, 0.69, 42.12], [-9.76, 1.87, 42.1], [-1.76, 6.52, 41.89], [-15.96, 3.62, 41.62], [-13.84, 4.0, 41.16], [-8.47, 0.48, 41.05], [-13.26, 1.98, 40.7], [-5.08, 5.26, 40.55], [-4.53, 0.67, 40.16], [-0.58, 2.38, 39.97], [-11.31, 5.97, 39.93], [-15.07, 0.94, 39.93], [-3.39, 4.01, 39.77], [-9.16, 3.52, 39.22], [-2.07, 5.44, 38.83], [-5.31, 4.24, 38.58], [-3.51, 0.34, 38.24], [-7.03, 1.31, 38.14], [-15.09, 4.62, 38.15], [-10.55, 2.27, 38.06], [-8.76, 5.01, 37.71], [-12.0, 3.81, 37.47], [-4.9, 5.73, 37.07], [-10.69, 5.24, 36.52], [-2.76, 3.26, 36.37], [-15.11, 1.67, 36.36], [-13.5, 0.23, 36.33], [-9.54, 1.94, 36.13], [-8.99, 3.98, 35.74], [-0.82, 0.62, 35.59], [-5.6, 2.13, 35.24], [-0.22, 5.24, 35.13], [-14.22, 5.63, 34.67], [-12.31, 2.72, 34.4], [-4.32, 0.74, 34.19], [-15.74, 1.92, 34.17], [-7.74, 6.57, 33.97], [-5.83, 3.67, 33.7], [-3.72, 4.05, 33.24], [-14.45, 0.53, 33.13], [-3.13, 2.03, 32.77], [-11.06, 5.31, 32.63], [-10.51, 0.72, 32.23], [-6.56, 2.43, 32.04], [-4.95, 0.99, 32.01], [-1.18, 6.02, 32.0], [-9.4, 4.06, 31.71], [-15.0, 3.63, 31.27], [-8.05, 5.5, 30.81], [-11.3, 4.34, 30.56], [-9.45, 0.46, 30.3], [-13.04, 1.26, 30.24], [-5.01, 4.65, 30.36], [-0.3, 2.29, 30.23], [-14.76, 5.09, 29.72], [-1.87, 3.74, 29.82], [-10.84, 5.88, 29.09], [-0.72, 5.22, 28.75], [-8.57, 4.12, 27.16], [-5.15, 1.81, 28.74], [-3.41, 0.53, 28.99], [-15.51, 2.02, 28.22], [-15.14, 4.1, 27.73], [-6.82, 0.82, 27.68], [-5.79, 5.61, 27.11], [-3.65, 5.55, 27.56], [-2.32, 2.71, 26.85], [-5.86, 2.53, 26.74], [-2.37, 6.21, 25.84]], "largest_force_eV_per_A": 0.072}, "notes_on_the_results": {"warnings": ["Ba₃P₁₄'s bare levels, and so the dipole, are those of its partly filled plane, and may be far from a real surface's. So may the line-up, where the crystals hardly bond.", "The joined cell has rearranged, moving an atom of P in Ba₃P₁₄ by 2.3 Å, and another search could end elsewhere.", "The crystals have begun to react or mix, and the values include that. These atoms have lost at least half of their shortest bonds to their own crystal, and are bonded to the other: 1 P of Ba₃P₁₄ (from P to N)."]}, "run_times": ["structure search with the learned potential PET-MAD and D3 (270 atoms): 658 s on 16 vCPUs (Intel Xeon).", "r²SCAN+rVV10 potentials and edges of a bulk crystal in our DFT code, 2 runs (8 to 34 atoms): 5 to 13 s each on 16 vCPUs (AMD EPYC).", "HSE06 band edges of a bulk crystal in our DFT code (8 atoms): 9 s on 16 vCPUs (AMD EPYC).", "HSE06 band edges of a bulk crystal in our DFT code (34 atoms): 10 s on 60 vCPUs (AMD EPYC).", "r²SCAN+rVV10 relaxation of a slab in our DFT code, 3 runs (102 to 270 atoms): 182 to 2,370 s each on 16 vCPUs (Intel Xeon).", "r²SCAN+rVV10 single point of a slab in our DFT code, 3 runs (102 to 270 atoms): 75 to 719 s each on 16 vCPUs (Intel Xeon)."]}